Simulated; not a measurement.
{"formula": "Cu2Cr3GeS8", "space_group": "R-3m", "property": "orbital make-up of the electronic states", "method": {"name": "r²SCAN, with Löwdin's projections of the states", "program": "our DFT code", "known_error": "In our tests on 61 crystals, our DFT code and VASP agreed within 0.05 eV on a centre and 1 point on a share nine times in ten, but another choice of orbitals often changes a share by 10 to 60% of itself, and typically moves a centre by 0.1 eV, or by 0.3 for an early metal's d and 0.7 for a metal's p."}, "notes": ["Our DFT code projects the states on free atoms' orbitals, made orthogonal by Löwdin's method, and our own script averages over energy, so counts and shares are approximate.", "A shell's centre is the mean energy of the middle 80% of its filled states, over all its element's atoms, and its marks are the means around their 10% and 90% points. Its count includes its share of the bonds, so a formally empty shell has one too.", "Energies are from the Fermi level, and states are counted down to −12 eV, or −17 for Cr 3d, Ge 4s, Ge 4p and S 3p. A shell may have gaps between its marks, so its centre is a mean and needn't be a level. Weight in a distant band can pull a mark far out, and the centre too.", "Densities of states are of both spins, and are converged to about 5%, except beside narrow peaks and in dips. Those at the Fermi level are averaged over about 0.1 eV, so beside a steep edge they take in its tail.", "The rest of the states lies in shells that aren't named, such as most elements' outer s, or in no orbital, as between the atoms. Most metals' empty p shells aren't projected on, so their neighbours' counts and shares take in part of that weight.", "The remaining notes are on the crystal's structure and ground state.", "Without a U, r²SCAN can turn an insulating sulfide or selenide with moments into a metal, as r²SCAN did GaV₄S₈ in our tests, though most such metals had no gap in HSE06 either.", "r²SCAN can give a metal moments that are too large, or that the real one lacks, and can choose the wrong order."], "structure": {"cell": {"a": 6.971, "c": 17.23}, "sites": [["Cu", "6c", 0, 0, 0.3728], ["Cr", "9d", 0.5, 0, 0.5], ["Ge", "3a", 0, 0, 0], ["S", "6c", 0, 0, 0.2417], ["S", "18h", 0.1578, 0.8422, 0.0867]], "relaxed_in": "r²SCAN", "starting_structure": "a guess, made by putting other elements into another crystal's structure, and relaxing or resizing it with learned potentials"}, "values": {"filled_shells": {"Cu 3d": {"electrons_per_atom": 9.6, "centre_eV": -2.09, "lower_mark_eV": -3.8, "upper_mark_eV": -0.7}, "Cr 3d": {"electrons_per_atom": 4.7, "centre_eV": -2.21, "lower_mark_eV": -5.6, "upper_mark_eV": -0.7}, "Ge 4s": {"electrons_per_atom": 1.3, "centre_eV": -9.22, "lower_mark_eV": -14.8, "upper_mark_eV": -3.2}, "Ge 4p": {"electrons_per_atom": 2.1, "centre_eV": null, "lower_mark_eV": null, "upper_mark_eV": -2.1}, "S 3p": {"electrons_per_atom": 4.7, "centre_eV": -3.31, "lower_mark_eV": -5.5, "upper_mark_eV": -0.9}}, "states_at_the_fermi_level_per_eV_per_atom": 0.35, "mean_states_per_eV_per_atom_in_ranges_from_the_fermi_level": {"−1.5 to 0 eV": 0.89, "−0.3 to 0 eV": 0.46, "0 to 0.3 eV": 0.24, "0 to 1.5 eV": 0.094}, "shares_at_the_fermi_level_percent": {"S 3p": 59, "Cu 3d": 23, "Cr 3d": 14, "Ge 4p": 1, "the rest": 3}, "states_at_the_fermi_level_per_eV_per_atom_of_its_element": {"Cu 3d": 0.57, "Cr 3d": 0.23, "Ge 4s": 0.012, "Ge 4p": 0.027, "S 3p": 0.36}}, "ground_state": {"method": "r²SCAN", "program": "our DFT code", "energy_above_hull_meV_per_atom": 0, "magnetic_order": "antiferromagnetic"}, "notes_on_the_results": {"notes": ["Part of Ge 4p lies far down, among the s bands, which pull its lower mark down to −13.5 eV, and can pull its centre too, which comes out at −6.91 eV, so neither is given as a value.", "Within 1.5 eV of the Fermi level the density of states, per eV and atom and averaged over about 0.1 eV, is highest (1.28) at the lower end of that range. Unaveraged, it is under 0.002, as in a gap or a very light band, from about +0.33 to +0.63 eV."]}, "run_times": {"this_property": ["Our DFT code, r²SCAN single point with density of states (28 atoms, 6×6×6 k-mesh, 11×11×11 k-mesh for the density of states, spin-polarised): 1.9 min on 16 vCPUs (AMD EPYC)."]}}